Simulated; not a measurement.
{"material": "Pnma BaH₂(001) on Fm-3m MgO(100)", "family": "junctions of semiconductors and insulators", "design": {"substrate": "MgO", "film": "BaH2", "fit": 1}, "method": "One abrupt interface between two stoichiometric slabs in vacuum, at 0 K, with the film strained to the substrate. Indices are on the axes of each space group's standard setting. Each crystal was relaxed beforehand in r²SCAN+rVV10 in VASP. The learned potential PET-MAD ranked its faces and endings, and with D3 chose the arrangement, and but for magnetic metals and some other magnets set the film's thinning and inner displacements and each slab's far face, which DFT holds as they are. r²SCAN+rVV10 in our DFT code (PAW, 480 eV, dipole correction) relaxed up to 6 Å on each side of the interface, and the same atoms of each slab alone, for up to three pairs of endings. The values are those of the pair with the highest work of separation less the cost of its two cuts, which is the potential's less what the bare slabs gain in DFT. Band edges are those of the unstrained bulk crystals in HSE06, plus any spin–orbit shift from r²SCAN in VASP, lined up by the atoms' potentials in each slab's middle, and followed to the interface along any field there.", "check_against_measurements": {"summary": "The valence offsets were compared with published measurements on 103 pairs, whatever face was measured, and the conduction offsets on 40, many of them derived from measured gaps. They were 0.91 and 0.93 eV off (root mean square). Half of the valence offsets were within 0.38 eV, but 19 missed by over 1 eV, and the worst by 3.9 eV. Sorted afterwards, those with a face that is said to be made neutral by a partly filled plane, or with a warning of a field, did no better than predicting no change, and those with a gap of over 6 eV were about 1.2 eV off. The work and the dipole are unchecked. About a fifth of the library was added after this comparison: most of its magnets, ordered alloys and semimetals, every crystal of over 24 atoms, and those with Pr, Nd or a noble gas.", "properties": {"valence offset": {"bar": "missed, with a mean error in a change of 0.92 eV, against a bar of 0.35 and 1.76 for predicting no change", "least_change_taken_as_resolved": "0.95 eV"}, "conduction offset": {"bar": "missed, with a mean error in a change of 0.70 eV, against a bar of 0.35 and 1.42 for predicting no change", "least_change_taken_as_resolved": "0.95 eV"}}}, "known_limit": "Our DFT code often warns that a k-mesh, which is shifted off Γ, lacks the crystal's symmetry. For 107 bulk crystals with that warning, the HSE06 gaps were within 0.1 eV of VASP's. Its effect on the slabs is untested.", "warnings": ["Nothing tests how far the two crystals would react in time, or whether this interface could be grown. Other faces, endings or oxygen contents can give very different values."], "substrate": {"formula": "MgO", "space_group": "Fm-3m", "lattice_lengths_A": [4.185, 4.185, 4.185], "face": "(100)", "cells_in_the_ending": 1, "outer_planes_before_relaxing": "MgO, MgO at 2.1 Å", "on_the_relaxed_bare_face": "each element's outermost atom lies at a depth of 0.0 Å for O and 0.0 Å for Mg", "hse06_gap_eV": 6.69, "r2scan_rvv10_gap_without_spin_orbit_coupling_eV": 5.78, "spin_orbit_coupling_included": false, "bare_ionisation_energy_eV": 6.3, "bare_electron_affinity_eV": -0.39}, "film": {"formula": "BaH2", "space_group": "Pnma", "lattice_lengths_A": [6.746, 4.127, 7.827], "face": "(001)", "cells_in_the_ending": 1, "outer_planes_before_relaxing": "H, Ba at 0.5 Å, H at 0.9 Å, H at 2.0 Å", "on_the_relaxed_bare_face": "each element's outermost atom lies at a depth of 0.0 Å for H and 0.3 Å for Ba", "note": "The lattice lengths are the unstrained crystal's, and the bare levels the strained film's.", "hse06_gap_eV": 3.88, "r2scan_rvv10_gap_without_spin_orbit_coupling_eV": 3.29, "spin_orbit_coupling_included": true, "bare_ionisation_energy_eV": 4.61, "bare_electron_affinity_eV": 0.72}, "fit": "3 cells of BaH₂(001) on 10 of MgO(100), with [010] along [001], in 87.6 Å² and 270 atoms; the film is strained by +3.4% and +1.4% in the plane and −1.3% along its normal", "values": {"valence_offset_eV": 1.13, "conduction_offset_eV": -1.68, "work_of_separation_J_per_m2": 0.47, "shortest_distance_across_A": 2.16, "interface_dipole_eV": -0.56, "alignment": "straddling (type I), with the lower conduction edge in BaH₂ and the higher valence edge in BaH₂"}, "standard_errors": {}, "definitions": {"valence_offset_eV": "The film's valence edge less the substrate's.", "conduction_offset_eV": "The film's conduction edge less the substrate's.", "work_of_separation_J_per_m2": "The energy to part the interface into two relaxed slabs, with the film still strained.", "shortest_distance_across_A": "The shortest distance between an atom of the substrate and one of the film.", "interface_dipole_eV": "How far joining raises the film's levels against the substrate's, from where a common vacuum level puts them."}, "search": ["the learned potential PET-MAD, with D3's dispersion, relaxed 32 placings, and has a work of separation of 0.47 J/m² for this one", "MgO ends, before relaxing and in one cell of its face, in MgO, MgO at 2.1 Å", "BaH₂ ends, before relaxing and in one cell of its face, in H, Ba at 0.5 Å, H at 0.9 Å, H at 2.0 Å"], "other_endings": [], "bonding": "shortest distance across 2.16 Å (H–Mg, the film's atom first); contacts within 1.17 times their covalent radii and 0.7 Å of both atoms' shortest: Ba–O 2.3 per nm² at 2.82–2.87 Å, Ba–Mg 3.4 per nm² at 2.97–3.40 Å", "structure": {"cell_A": [[2.959, 2.959, 0.0], [-14.795, 14.795, 0.0], [0.0, 0.0, 50.4]], "symbols": "Mg O Mg O Mg O Mg O Mg O Mg O Mg O Mg O Mg O Mg O Mg O Mg O Mg O Mg O Mg O Mg O Mg O Mg O Mg O Mg O Mg O Mg O Mg O Mg O Mg O Mg O Mg O Mg O Mg O Mg O Mg O Mg O Mg O Mg O Mg O Mg O Mg O Mg O Mg O Mg O Mg O Mg O Mg O Mg O Mg O Mg O Mg O Mg O Mg O Mg O Mg O Mg O Mg O Mg O Mg O Mg O Mg O Mg O Mg O Mg O Mg O Mg O Mg O Mg O Mg O Mg O Mg O Mg O Mg O Mg O Mg O Mg O Mg O Mg O Mg O Mg O Mg O Mg O Mg O Mg O Mg O Mg O Mg O Mg O Mg O Mg O Mg O Mg O Mg O Mg O H Ba H H Ba H H Ba H H Ba H H Ba H H Ba H H Ba H H Ba H H Ba H H Ba H H Ba H H Ba H H Ba H H Ba H H Ba H H Ba H H Ba H H Ba H H Ba H H Ba H H Ba H H Ba H H Ba H H Ba H H Ba H H Ba H H Ba H H Ba H H Ba H H Ba H", "substrate_atoms": 180, "positions_from_the_learned_potential_A": [[-8.88, 14.8, 6.89], [-10.36, 13.32, 6.87], [-10.36, 13.32, 8.97], [-8.88, 14.79, 8.99], [-8.88, 14.8, 11.07], [-10.36, 13.32, 11.09], [-10.36, 13.32, 13.17], [-11.84, 14.8, 13.17], [-11.84, 11.84, 15.26], [-10.36, 13.32, 15.26], [-10.36, 13.32, 17.35], [-8.88, 11.84, 17.35], [-11.84, 11.84, 19.45], [-10.36, 13.32, 19.44], [-10.37, 13.33, 21.55], [-11.84, 11.84, 21.53], [-11.79, 11.79, 23.56], [-10.34, 13.3, 23.7], [-11.84, 14.8, 6.89], [-10.36, 16.27, 6.87], [-10.36, 16.27, 8.97], [-11.84, 14.79, 8.99], [-11.84, 14.8, 11.07], [-10.36, 16.27, 11.09], [-13.32, 13.32, 13.17], [-14.8, 14.8, 13.17], [-11.84, 14.8, 15.26], [-13.32, 13.32, 15.26], [-13.32, 13.32, 17.35], [-11.84, 11.84, 17.35], [-11.84, 14.8, 19.46], [-13.32, 13.32, 19.45], [-10.37, 16.28, 21.59], [-11.84, 14.8, 21.57], [-11.88, 14.84, 23.78], [-10.34, 16.26, 23.75], [-5.92, 11.84, 6.89], [-7.4, 10.36, 6.87], [-7.4, 10.36, 8.97], [-5.92, 11.84, 8.99], [-5.92, 11.84, 11.07], [-7.4, 10.36, 11.09], [-7.4, 10.36, 13.17], [-8.88, 11.84, 13.17], [-8.88, 8.88, 15.26], [-7.4, 10.36, 15.26], [-7.4, 10.36, 17.35], [-5.92, 8.88, 17.35], [-8.87, 8.87, 19.44], [-7.39, 10.35, 19.43], [-7.39, 10.36, 21.51], [-8.86, 8.86, 21.5], [-8.9, 8.92, 23.54], [-7.39, 10.36, 23.59], [-8.88, 11.84, 6.89], [-7.4, 13.32, 6.87], [-7.4, 13.32, 8.97], [-8.88, 11.84, 8.99], [-8.88, 11.84, 11.07], [-7.4, 13.32, 11.09], [-10.36, 10.36, 13.17], [-11.84, 11.84, 13.17], [-8.88, 11.84, 15.26], [-10.36, 10.36, 15.26], [-10.36, 10.36, 17.35], [-5.92, 11.84, 17.35], [-8.88, 11.84, 19.44], [-10.36, 10.36, 19.43], [-10.35, 10.36, 21.51], [-8.88, 11.84, 21.51], [-8.86, 11.83, 23.64], [-10.34, 10.35, 23.57], [-2.96, 8.88, 6.89], [-4.44, 7.4, 6.87], [-4.44, 7.4, 8.97], [-2.96, 8.88, 8.99], [-2.96, 8.88, 11.07], [-4.44, 7.4, 11.09], [-4.44, 7.4, 13.17], [-5.92, 8.88, 13.17], [-5.92, 5.92, 15.26], [-4.44, 7.4, 15.26], [-4.44, 7.4, 17.35], [-2.96, 5.92, 17.35], [-5.91, 5.91, 19.48], [-4.44, 7.4, 19.46], [-4.41, 7.37, 21.64], [-5.92, 5.92, 21.59], [-5.88, 5.89, 23.97], [-4.45, 7.41, 23.74], [-5.92, 8.88, 6.89], [-4.44, 10.36, 6.87], [-4.44, 10.36, 8.97], [-5.92, 8.88, 8.99], [-5.92, 8.88, 11.07], [-4.44, 10.36, 11.09], [-7.4, 7.4, 13.17], [-8.88, 8.88, 13.17], [-5.92, 8.88, 15.26], [-7.4, 7.4, 15.26], [-7.4, 7.4, 17.35], [-5.92, 5.92, 17.35], [-5.9, 8.86, 19.46], [-7.39, 7.39, 19.45], [-7.37, 7.37, 21.55], [-5.91, 8.87, 21.55], [-5.91, 8.88, 23.59], [-7.44, 7.45, 23.8], [-0.0, 5.92, 6.89], [-1.48, 4.44, 6.87], [-1.48, 4.44, 8.97], [-0.0, 5.92, 8.99], [-0.0, 5.92, 11.07], [-1.48, 4.44, 11.09], [-1.48, 4.44, 13.17], [-2.96, 5.92, 13.17], [-2.96, 2.96, 15.26], [-1.48, 4.44, 15.26], [-1.48, 4.44, 17.35], [-0.0, 2.96, 17.35], [-2.97, 2.97, 19.43], [-1.48, 4.44, 19.42], [-1.5, 4.46, 21.5], [-2.96, 2.96, 21.47], [-2.94, 2.95, 23.43], [-1.44, 4.4, 23.65], [-2.96, 5.92, 6.89], [-1.48, 7.4, 6.87], [-1.48, 7.4, 8.97], [-2.96, 5.92, 8.99], [-2.96, 5.92, 11.07], [-1.48, 7.4, 11.09], [-4.44, 4.44, 13.17], [-5.92, 5.92, 13.17], [-2.96, 5.92, 15.26], [-4.44, 4.44, 15.26], [-4.44, 4.44, 17.35], [-0.0, 5.92, 17.35], [-2.97, 5.93, 19.47], [-4.44, 4.45, 19.45], [-4.47, 4.47, 21.6], [-2.95, 5.91, 21.56], [-2.92, 5.88, 23.88], [-4.38, 4.38, 23.72], [2.96, 2.96, 6.89], [1.48, 1.48, 6.87], [1.48, 1.48, 8.97], [2.96, 2.96, 8.99], [2.96, 2.96, 11.07], [1.48, 1.48, 11.09], [1.48, 1.48, 13.17], [-0.0, 2.96, 13.17], [0.0, 0.0, 15.26], [1.48, 1.48, 15.26], [1.48, 1.48, 17.35], [-11.84, 14.8, 17.35], [-14.79, 14.79, 19.45], [-13.31, 16.27, 19.44], [-13.31, 16.27, 21.55], [-14.79, 14.79, 21.54], [2.92, 2.99, 23.68], [1.44, 1.52, 23.62], [-0.0, 2.96, 6.89], [1.48, 4.44, 6.87], [1.48, 4.44, 8.97], [-0.0, 2.96, 8.99], [-0.0, 2.96, 11.07], [1.48, 4.44, 11.09], [-1.48, 1.48, 13.17], [-2.96, 2.96, 13.17], [-0.0, 2.96, 15.26], [-1.48, 1.48, 15.26], [1.48, 4.44, 17.35], [2.96, 2.96, 17.35], [0.0, 2.96, 19.44], [-1.47, 1.47, 19.43], [1.49, 4.43, 21.5], [-0.0, 2.97, 21.49], [0.0, 2.96, 23.57], [-1.51, 1.51, 23.59], [-11.25, 17.11, 43.53], [-8.85, 11.76, 43.28], [-10.68, 13.59, 43.14], [-7.95, 13.81, 41.97], [-9.79, 15.66, 41.73], [-7.79, 10.69, 41.09], [-10.22, 13.12, 40.07], [-7.31, 13.17, 39.54], [-10.37, 16.24, 39.23], [-8.32, 11.22, 38.15], [-11.38, 14.29, 37.84], [-8.46, 14.32, 37.3], [-10.92, 16.78, 36.24], [-8.91, 11.83, 35.7], [-10.78, 13.69, 35.38], [-7.91, 13.79, 34.28], [-9.78, 15.65, 33.97], [-7.77, 10.69, 33.44], [-10.23, 13.15, 32.37], [-7.31, 13.18, 31.84], [-10.38, 16.26, 31.52], [-8.33, 11.24, 30.51], [-11.39, 14.31, 30.2], [-8.51, 14.39, 29.66], [-10.98, 16.86, 28.59], [-8.93, 11.83, 28.07], [-10.77, 13.69, 27.83], [-8.01, 13.86, 26.64], [-9.79, 15.67, 26.53], [-7.47, 10.34, 26.56], [-6.32, 12.18, 43.53], [-3.92, 6.83, 43.28], [-5.75, 8.66, 43.14], [-3.02, 8.88, 41.97], [-4.86, 10.73, 41.73], [-2.86, 5.76, 41.09], [-5.29, 8.19, 40.07], [-2.37, 8.24, 39.54], [-5.44, 11.31, 39.23], [-3.38, 6.29, 38.15], [-6.45, 9.36, 37.84], [-3.52, 9.39, 37.3], [-5.99, 11.85, 36.24], [-3.98, 6.9, 35.7], [-5.85, 8.75, 35.38], [-2.98, 8.86, 34.28], [-4.84, 10.71, 33.97], [-2.83, 5.76, 33.44], [-5.3, 8.22, 32.37], [-2.38, 8.25, 31.84], [-5.45, 11.33, 31.52], [-3.39, 6.31, 30.4], [-6.48, 9.39, 30.14], [-3.51, 9.37, 29.41], [-6.04, 11.89, 28.8], [-3.96, 6.88, 27.86], [-5.75, 8.63, 27.76], [-3.0, 8.9, 26.1], [-4.9, 10.74, 26.6], [-2.66, 5.59, 25.97], [-1.38, 7.25, 43.53], [1.01, 1.9, 43.28], [-0.82, 3.73, 43.14], [1.92, 3.95, 41.97], [0.07, 5.8, 41.73], [-12.72, 15.62, 41.09], [-0.36, 3.26, 40.07], [2.56, 3.31, 39.54], [-0.5, 6.38, 39.23], [-13.25, 16.15, 38.15], [-1.52, 4.43, 37.84], [1.41, 4.46, 37.3], [-1.06, 6.92, 36.24], [0.95, 1.96, 35.7], [-0.92, 3.82, 35.38], [1.95, 3.93, 34.28], [0.09, 5.78, 33.97], [-12.7, 15.62, 33.44], [-0.37, 3.29, 32.37], [2.55, 3.32, 31.84], [-0.51, 6.4, 31.52], [-13.28, 16.2, 30.42], [-1.52, 4.44, 30.16], [1.37, 4.51, 29.55], [-1.09, 6.97, 28.56], [0.98, 1.94, 27.92], [-0.9, 3.82, 27.7], [1.91, 3.97, 26.55], [0.01, 5.87, 26.48], [-12.2, 15.13, 25.83]], "relaxed_positions_A": [[-8.88, 14.8, 6.89], [-10.36, 13.32, 6.87], [-10.36, 13.32, 8.97], [-8.88, 14.79, 8.99], [-8.88, 14.8, 11.07], [-10.36, 13.32, 11.09], [-10.36, 13.32, 13.17], [-11.84, 14.8, 13.17], [-11.84, 11.84, 15.26], [-10.36, 13.32, 15.26], [-10.36, 13.32, 17.35], [-8.88, 11.84, 17.35], [-11.85, 11.85, 19.45], [-10.36, 13.32, 19.46], [-10.37, 13.33, 21.57], [-11.85, 11.85, 21.55], [-11.79, 11.79, 23.57], [-10.35, 13.31, 23.75], [-11.84, 14.8, 6.89], [-10.36, 16.27, 6.87], [-10.36, 16.27, 8.97], [-11.84, 14.79, 8.99], [-11.84, 14.8, 11.07], [-10.36, 16.27, 11.09], [-13.32, 13.32, 13.17], [-14.8, 14.8, 13.17], [-11.84, 14.8, 15.26], [-13.32, 13.32, 15.26], [-13.32, 13.32, 17.35], [-11.84, 11.84, 17.35], [-11.84, 14.8, 19.47], [-13.32, 13.32, 19.47], [-10.37, 16.29, 21.61], [-11.84, 14.8, 21.6], [-11.89, 14.85, 23.79], [-10.35, 16.26, 23.78], [-5.92, 11.84, 6.89], [-7.4, 10.36, 6.87], [-7.4, 10.36, 8.97], [-5.92, 11.84, 8.99], [-5.92, 11.84, 11.07], [-7.4, 10.36, 11.09], [-7.4, 10.36, 13.17], [-8.88, 11.84, 13.17], [-8.88, 8.88, 15.26], [-7.4, 10.36, 15.26], [-7.4, 10.36, 17.35], [-5.92, 8.88, 17.35], [-8.87, 8.87, 19.44], [-7.39, 10.35, 19.45], [-7.4, 10.36, 21.53], [-8.86, 8.86, 21.52], [-8.91, 8.91, 23.55], [-7.39, 10.35, 23.63], [-8.88, 11.84, 6.89], [-7.4, 13.32, 6.87], [-7.4, 13.32, 8.97], [-8.88, 11.84, 8.99], [-8.88, 11.84, 11.07], [-7.4, 13.32, 11.09], [-10.36, 10.36, 13.17], [-11.84, 11.84, 13.17], [-8.88, 11.84, 15.26], [-10.36, 10.36, 15.26], [-10.36, 10.36, 17.35], [-5.92, 11.84, 17.35], [-8.88, 11.84, 19.45], [-10.36, 10.36, 19.45], [-10.36, 10.36, 21.52], [-8.88, 11.84, 21.54], [-8.87, 11.83, 23.67], [-10.35, 10.35, 23.59], [-2.96, 8.88, 6.89], [-4.44, 7.4, 6.87], [-4.44, 7.4, 8.97], [-2.96, 8.88, 8.99], [-2.96, 8.88, 11.07], [-4.44, 7.4, 11.09], [-4.44, 7.4, 13.17], [-5.92, 8.88, 13.17], [-5.92, 5.92, 15.26], [-4.44, 7.4, 15.26], [-4.44, 7.4, 17.35], [-2.96, 5.92, 17.35], [-5.91, 5.91, 19.48], [-4.44, 7.4, 19.47], [-4.41, 7.37, 21.65], [-5.92, 5.92, 21.61], [-5.88, 5.88, 23.96], [-4.45, 7.41, 23.75], [-5.92, 8.88, 6.89], [-4.44, 10.36, 6.87], [-4.44, 10.36, 8.97], [-5.92, 8.88, 8.99], [-5.92, 8.88, 11.07], [-4.44, 10.36, 11.09], [-7.4, 7.4, 13.17], [-8.88, 8.88, 13.17], [-5.92, 8.88, 15.26], [-7.4, 7.4, 15.26], [-7.4, 7.4, 17.35], [-5.92, 5.92, 17.35], [-5.9, 8.86, 19.46], [-7.39, 7.39, 19.46], [-7.37, 7.37, 21.57], [-5.91, 8.87, 21.57], [-5.91, 8.87, 23.6], [-7.45, 7.44, 23.82], [-0.0, 5.92, 6.89], [-1.48, 4.44, 6.87], [-1.48, 4.44, 8.97], [-0.0, 5.92, 8.99], [-0.0, 5.92, 11.07], [-1.48, 4.44, 11.09], [-1.48, 4.44, 13.17], [-2.96, 5.92, 13.17], [-2.96, 2.96, 15.26], [-1.48, 4.44, 15.26], [-1.48, 4.44, 17.35], [0.0, 2.96, 17.35], [-2.97, 2.97, 19.43], [-1.49, 4.44, 19.44], [-1.5, 4.46, 21.51], [-2.97, 2.97, 21.48], [-2.95, 2.96, 23.42], [-1.44, 4.4, 23.7], [-2.96, 5.92, 6.89], [-1.48, 7.4, 6.87], [-1.48, 7.4, 8.97], [-2.96, 5.92, 8.99], [-2.96, 5.92, 11.07], [-1.48, 7.4, 11.09], [-4.44, 4.44, 13.17], [-5.92, 5.92, 13.17], [-2.96, 5.92, 15.26], [-4.44, 4.44, 15.26], [-4.44, 4.44, 17.35], [0.0, 5.92, 17.35], [-2.97, 5.93, 19.47], [-4.45, 4.45, 19.46], [-4.47, 4.47, 21.61], [-2.95, 5.91, 21.59], [-2.93, 5.89, 23.89], [-4.38, 4.38, 23.73], [2.96, 2.96, 6.89], [1.48, 1.48, 6.87], [1.48, 1.48, 8.97], [2.96, 2.96, 8.99], [2.96, 2.96, 11.07], [1.48, 1.48, 11.09], [1.48, 1.48, 13.17], [0.0, 2.96, 13.17], [0.0, 0.0, 15.26], [1.48, 1.48, 15.26], [1.48, 1.48, 17.35], [-11.84, 14.8, 17.35], [-14.79, 14.79, 19.46], [-13.31, 16.27, 19.46], [-13.31, 16.27, 21.57], [-14.8, 14.8, 21.57], [2.91, 3.01, 23.72], [1.43, 1.53, 23.64], [-0.0, 2.96, 6.89], [1.48, 4.44, 6.87], [1.48, 4.44, 8.97], [-0.0, 2.96, 8.99], [-0.0, 2.96, 11.07], [1.48, 4.44, 11.09], [-1.48, 1.48, 13.17], [-2.96, 2.96, 13.17], [0.0, 2.96, 15.26], [-1.48, 1.48, 15.26], [1.48, 4.44, 17.35], [2.96, 2.96, 17.35], [-0.0, 2.96, 19.44], [-1.48, 1.48, 19.44], [1.49, 4.43, 21.51], [-0.01, 2.97, 21.52], [-0.0, 2.96, 23.58], [-1.53, 1.53, 23.62], [-11.23, 17.1, 43.55], [-8.83, 11.75, 43.3], [-10.67, 13.58, 43.16], [-7.93, 13.8, 41.99], [-9.78, 15.65, 41.74], [-7.78, 10.68, 41.1], [-10.2, 13.11, 40.08], [-7.29, 13.16, 39.55], [-10.35, 16.23, 39.25], [-8.3, 11.21, 38.17], [-11.36, 14.28, 37.85], [-8.44, 14.31, 37.32], [-10.91, 16.77, 36.25], [-8.9, 11.82, 35.72], [-10.76, 13.67, 35.4], [-7.9, 13.78, 34.3], [-9.76, 15.63, 33.99], [-7.75, 10.68, 33.45], [-10.21, 13.14, 32.39], [-7.3, 13.17, 31.86], [-10.36, 16.25, 31.54], [-8.33, 11.24, 30.53], [-11.39, 14.31, 30.21], [-8.51, 14.39, 29.66], [-10.95, 16.83, 28.63], [-8.93, 11.84, 28.11], [-10.77, 13.7, 27.84], [-7.94, 13.81, 26.61], [-9.76, 15.65, 26.52], [-7.45, 10.35, 26.68], [-6.3, 12.17, 43.55], [-3.9, 6.82, 43.3], [-5.74, 8.65, 43.16], [-3.0, 8.87, 41.99], [-4.84, 10.72, 41.74], [-2.84, 5.75, 41.1], [-5.27, 8.18, 40.08], [-2.36, 8.23, 39.55], [-5.42, 11.3, 39.25], [-3.37, 6.27, 38.17], [-6.43, 9.35, 37.85], [-3.51, 9.37, 37.32], [-5.98, 11.84, 36.25], [-3.97, 6.88, 35.72], [-5.83, 8.74, 35.4], [-2.96, 8.85, 34.3], [-4.83, 10.7, 33.99], [-2.82, 5.74, 33.45], [-5.28, 8.21, 32.39], [-2.36, 8.24, 31.86], [-5.43, 11.31, 31.54], [-3.39, 6.3, 30.4], [-6.47, 9.39, 30.14], [-3.51, 9.39, 29.43], [-6.03, 11.9, 28.86], [-3.94, 6.87, 27.87], [-5.73, 8.64, 27.73], [-2.99, 8.89, 26.14], [-4.9, 10.77, 26.58], [-2.64, 5.58, 26.0], [-1.37, 7.23, 43.55], [1.03, 1.88, 43.3], [-0.8, 3.71, 43.16], [1.93, 3.94, 41.99], [0.09, 5.78, 41.74], [-12.71, 15.61, 41.1], [-0.34, 3.25, 40.08], [2.57, 3.3, 39.55], [-0.49, 6.36, 39.25], [-13.23, 16.14, 38.17], [-1.5, 4.42, 37.85], [1.42, 4.44, 37.32], [-1.04, 6.91, 36.25], [0.97, 1.95, 35.72], [-0.9, 3.81, 35.4], [1.97, 3.91, 34.3], [0.1, 5.77, 33.99], [-12.68, 15.61, 33.45], [-0.35, 3.28, 32.39], [2.57, 3.3, 31.86], [-0.5, 6.38, 31.54], [-13.28, 16.2, 30.42], [-1.5, 4.42, 30.13], [1.38, 4.5, 29.53], [-1.05, 6.94, 28.55], [1.03, 1.9, 27.9], [-0.86, 3.79, 27.64], [2.02, 3.86, 26.44], [0.04, 5.84, 26.39], [-12.22, 15.16, 25.92]], "largest_force_eV_per_A": 0.019}, "run_times": ["structure search with the learned potential PET-MAD and D3 (270 atoms): 390 s on 16 vCPUs (AMD EPYC).", "r²SCAN+rVV10 potentials and edges of a bulk crystal in our DFT code, 2 runs (2 to 12 atoms): 6 s each on 16 vCPUs (AMD EPYC, Intel Xeon).", "HSE06 band edges of a bulk crystal in our DFT code, 2 runs (2 to 12 atoms): 4 to 14 s each on 16 vCPUs (AMD EPYC, Intel Xeon).", "r²SCAN+rVV10 relaxation of a slab in our DFT code, 3 runs (90 to 270 atoms): 170 to 2,393 s each on 16 vCPUs (Intel Xeon).", "r²SCAN+rVV10 single point of a slab in our DFT code, 3 runs (90 to 270 atoms): 72 to 545 s each on 16 vCPUs (AMD EPYC, Intel Xeon)."]}